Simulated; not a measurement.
{"reaction": "TiH2Br2 + AlH3 → TiH3Br + AlH2Br", "what": "Exchange of ligands in the gas: Br on Ti changes places with H on the Al of AlH3.", "about": "One reaction of two uncharged molecules in the gas. The first is a precursor for atomic layer or chemical vapour deposition, a fragment of one or the product of its earlier exchanges, and the other a co-reactant, etchant, by-product or radical that it may meet. Such reactions run where doses overlap, and are only analogues of those on a surface. The reaction was listed by rule, so the same pair may react faster in another way, and its molecules may never have been made. Each is taken as a monomer, though some, such as BH3 and many of Al's, dimerise. Formulas show which atoms are joined, and no multiple bonds.", "method": {"program": "PySCF 2.15.1, in Gaussian basis sets with density fitting. Elements beyond Kr have scalar-relativistic core potentials, and lighter ones no relativity.", "search": "The learned potential OrbMol-v2 searched each molecule's shapes, conformers and spins. It sought the path from random guesses with the bonds half made, and by drawing the free molecules together, and followed each saddle down on both sides. Isomers of one complex are taken to interconvert freely.", "structures": "The lowest few forms of each molecule and the lowest path's saddles were relaxed in ωB97X-D3(BJ), in def2-TZVP with def2-SVP on C and H. So were that path's intermediates, and the reactants' complex and the deepest one where the potential binds them by over 34 kJ/mol, in one whole spin. That functional also gave the harmonic vibrations (by finite differences), the dipoles, the Mayer bond orders and the Hirshfeld charges, whose free atoms are spherical, spin-restricted Hartree–Fock ones.", "energies": "Single points on those structures in def2-TZVPD, with no counterpoise correction. ωB97M-V is the main method, and each molecule has the spin that is lowest in it. Open shells are unrestricted, and so is a singlet saddle, pair's complex or molecule with a partly filled d shell, where ωB97X-D3(BJ) finds that lower. Those states were tested for stability only in that functional, from which the others start. The d⁰ molecules of Cr, Ru and Os were tested too, unless a doubt says otherwise, but are taken as open shells only where all four functionals prefer that by 8 kJ/mol or more, since exact exchange favours it. Other singlet molecules are restricted and untested. r²SCAN has no exact exchange, and usually puts barriers too low. Spin–orbit coupling is left out, but for the levels of free O, OH and halogen atoms, which are from separate first-order PBE0 runs in our DFT code.", "CCSD(T)": "On restricted Hartree–Fock orbitals with a frozen core, in def2-TZVPP, plus MP2's change on going to def2-QZVPP. It isn't extrapolated to a complete basis. Transition metals' outer s and p shells, and the d shells of Ga to Br and In to I, are correlated in these valence bases with no counterpoise correction, which overbinds their saddles and complexes (by up to 26 kJ/mol, or 39%, in a few tests in MP2).", "thermal_terms": "Ideal gases at 1 bar, of rigid rotors with unscaled harmonic vibrations, each in one conformer. The entropy of modes under about 100 cm⁻¹ is damped by Grimme's formula. All the methods share these terms.", "rates": "Transition-state theory from the free reactants over each saddle, with Eckart's tunnelling. That is in series with their meeting, as hard spheres 5 Å across, and with the products' parting, by detailed balance with such a meeting (or for a single product, with its falling apart at kT/h). They're forward rates, in the limit of high pressure, with any complex in a steady state. An error of 10 kJ/mol changes one eightfold at 300 °C. The shared entropies' error can be tenfold too, and isn't in the spread."}, "known_errors": ["Against measurements on small molecules, ωB97M-V missed three of our five marks. Its reaction enthalpies are off by 7 kJ/mol on average (8%) in 27 cases with no transition metal, which passed, and by 20 (24%) in 14 with one, which missed. Its 16 rates of abstraction are off threefold on average, which passed. Its 12 other rates are off twentyfold, and their changes between like cases by 106%, which missed. The worst are its only two of transition metals: Ti(NMe2)4 with NH3 is ten million times too slow, for no known reason, and Fe(CO)4 with H2, which changes spin, 20,000 times too fast. Its 20 activation energies are off by 7 kJ/mol (42%), which missed. In that order CCSD(T), which lacks that Ti case, is off by 6%, 16%, elevenfold, eightfold and 21%. Four more cases have no calculated rate. Nearly all the rates are of silanes and germanes, and none is of Mo, W, Ru, Rh or Ir, nor of an exchange between centres, a silylation, an addition to an oxo or a transfer of O.", "In 47 random cases with a rate, most of them small, a separate search from other random starts gave one over ten times higher in 1 (2%), by 300,000 times, and over ten times lower in 2.", "DFT refines only the potential's lowest saddle for a stage, unless that fails. "], "molecules": {"TiH2Br2": {"spin": "singlet", "reacting_bonds": ["Ti–Br 2.31 Å, order 1.17"], "dipole_D": 0.24, "symmetry_number": 2}, "AlH3": {"spin": "singlet", "reacting_bonds": ["Al–H 1.59 Å, order 0.95"], "charges_e": ["Al +0.49"], "dipole_D": 0.0, "symmetry_number": 6}, "TiH3Br": {"spin": "singlet", "reacting_bonds": ["Ti–H 1.68 Å, order 0.97"], "dipole_D": 0.68, "symmetry_number": 3}, "AlH2Br": {"spin": "singlet", "reacting_bonds": ["Al–Br 2.25 Å, order 1.18"], "charges_e": ["Al +0.49"], "dipole_D": 1.27, "symmetry_number": 2}}, "reaction_enthalpy_at_298_K_kJ_mol": {"ωB97M-V": 39.0, "PW6B95-D3(BJ)": 47.9, "PBE0-D3(BJ)": 47.4, "r²SCAN-D4": 52.6, "CCSD(T)": 55.3, "range": "16.3 kJ/mol, 34% of their mean size", "signs": "agree"}, "of_which_zero_point_kJ_mol": 0.2, "reaction_entropy_at_298_K_J_mol_K": 10.2, "ωB97M-V_reaction_free_energy_at_1_bar_kJ_mol": {"100 °C": 34.9, "200 °C": 33.4, "300 °C": 31.9, "400 °C": 30.2}, "paths": [{"whole_spin": "singlet", "tries": 64, "path": "The lowest found. A lower one may exist.", "stages": [{"no_saddle_in_DFT": "On the potential the free reactants can fall together into the products' complex with no barrier. ωB97X-D3(BJ) single points at 16 places on that approach, from +0 to -152 kJ/mol over those molecules in their lowest spins, rise by 6 kJ/mol, so there may be a barrier of up to about that, but a search from their top found no saddle of this reaction."}], "lowest_complexes_found": [{"what": "the reactants' complex", "enthalpy_over_the_free_reactants_at_298_K_kJ_mol": {"ωB97M-V": -149.2, "PW6B95-D3(BJ)": -162.3, "PBE0-D3(BJ)": -169.7, "r²SCAN-D4": -170.2, "range": "21.0 kJ/mol, 13% of their mean size", "signs": "agree"}, "entropy_at_298_K_J_mol_K": -145.6, "parting": ["Ti–Br 2.31 Å, order 1.19", "Al–H 1.75 Å, order 0.42"], "forming": ["Ti–H 1.78 Å, order 0.52", "Al–Br 4.26 Å, order 0.00"], "other_bonds_between_the_two": ["Ti–Al 2.72 Å, order 0.47", "H–Al 1.72 Å, order 0.47"], "charge_on_the_first_reactants_atoms_e": -0.03}]}], "rates": {"no_saddle": "The methods enter only by the reaction's free energy, so their agreement says nothing of the rate's error.", "°C": [100, 200, 300, 400], "log10_rate_constant_cm3_per_molecule_and_s": {"ωB97M-V": [-14.4, -13.2, -12.4, -11.8], "PW6B95-D3(BJ)": [-15.7, -14.2, -13.2, -12.5], "PBE0-D3(BJ)": [-15.6, -14.1, -13.1, -12.4], "r²SCAN-D4": [-16.3, -14.7, -13.6, -12.8], "CCSD(T)": [-16.7, -15.0, -13.8, -13.0], "range": [2.3, 1.8, 1.4, 1.2]}, "ωB97M-V_log10_chance_per_collision": [-5.1, -3.9, -3.1, -2.5], "ωB97M-V_limited_at_300_°C_by": "the products' parting, so this is only a ceiling, and the need to line up can make the real rate far lower"}, "doubts": ["Some of these results are doubtful; see the notes after them."], "notes_on_the_results": {"doubts": ["In DFT a singlet complex of the two, or a descent from their saddle, relaxed to a form with a new H–H bond, which isn't listed. So the pair may lose H2 instead of giving these products.", "A stage of the singlet path has no saddle in DFT, and its rate takes that stage to be no bottleneck.", "At 100 °C and 1 bar a complex's free energy in ωB97M-V is 94 kJ/mol under both the free reactants' and the products'. So once collisions have cooled it the pair can be held there, and the products may come far more slowly than this rate, which counts only free reactants."]}, "run_times": ["search over shapes, conformers and spins, with the learned potential OrbMol-v2, 4 runs (4 to 5 atoms): 13 to 18 s each on 4 vCPUs (AMD EPYC, Intel Xeon).", "ωB97X-D3(BJ) relaxations and vibrations, and single points in four functionals, in PySCF (5 atoms): 139 s on 8 vCPUs (Intel Xeon).", "ωB97X-D3(BJ) relaxations and vibrations, and single points in four functionals, in PySCF, 3 runs (4 to 5 atoms): 15 to 61 s each on 4 vCPUs (AMD EPYC).", "search for a reaction's path, with the learned potential OrbMol-v2 (9 atoms): 184 s on 16 vCPUs (AMD EPYC).", "ωB97X-D3(BJ) single points along a path, and a saddle search from its top, in PySCF (9 atoms): 1,943 s on 8 vCPUs (AMD EPYC).", "ωB97X-D3(BJ) relaxation of a complex, its vibrations, and single points in four functionals, in PySCF (9 atoms): 541 s on 8 vCPUs (AMD EPYC).", "CCSD(T) in a triple-zeta basis, and MP2 in that and a quadruple-zeta one, in PySCF (5 atoms): 159 s on 8 vCPUs (AMD EPYC).", "CCSD(T) in a triple-zeta basis, and MP2 in that and a quadruple-zeta one, in PySCF, 3 runs (4 to 5 atoms): 7 to 130 s each on 4 vCPUs (AMD EPYC)."]}